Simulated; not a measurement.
{"formula": "Sc6Ti7Ni16", "space_group": "Fm-3m", "property": "orbital make-up of the electronic states", "method": {"name": "r²SCAN, with Löwdin's projections of the states", "program": "our DFT code", "known_error": "In our tests on 61 crystals, our DFT code and VASP agreed within 0.05 eV on a centre and 1 point on a share nine times in ten, but another choice of orbitals often changes a share by 10 to 60% of itself, and typically moves a centre by 0.1 eV, or by 0.3 for an early metal's d and 0.7 for a metal's p."}, "notes": ["Our DFT code projects the states on free atoms' orbitals, made orthogonal by Löwdin's method, and our own script averages over energy, so counts and shares are approximate.", "A shell's centre is the mean energy of the middle 80% of its filled states, over all its element's atoms, and its marks are the means around their 10% and 90% points. Its count includes its share of the bonds, so a formally empty shell has one too.", "Energies are from the Fermi level, and states are counted down to −12 eV, or −17 for Sc 3d and Ti 3d. A shell may have gaps between its marks, so its centre is a mean and needn't be a level. Weight in a distant band can pull a mark far out, and the centre too.", "Densities of states are of both spins, and are converged to about 5%, except beside narrow peaks and in dips. Those at the Fermi level are averaged over about 0.1 eV, so beside a steep edge they take in its tail.", "The rest of the states lies in shells that aren't named, such as most elements' outer s, or in no orbital, as between the atoms. Most metals' empty p shells aren't projected on, so their neighbours' counts and shares take in part of that weight.", "The d shell of Sc is wide enough to take in part of the neighbours' states, so its weight in the filled states and at the Fermi level can be too high."], "values": {"filled_shells": {"Sc 3d": {"electrons_per_atom": 1.8, "centre_eV": -1.8, "lower_mark_eV": -3.9, "upper_mark_eV": -0.3}, "Ti 3d": {"electrons_per_atom": 3.0, "centre_eV": -2.21, "lower_mark_eV": -4.1, "upper_mark_eV": -0.4}, "Ni 3d": {"electrons_per_atom": 8.8, "centre_eV": -2.25, "lower_mark_eV": -3.6, "upper_mark_eV": -1.1}}, "states_at_the_fermi_level_per_eV_per_atom": 0.35, "mean_states_per_eV_per_atom_in_ranges_from_the_fermi_level": {"−1.5 to 0 eV": 0.97, "−0.3 to 0 eV": 0.62, "0 to 0.3 eV": 0.73, "0 to 1.5 eV": 0.78}, "shares_at_the_fermi_level_percent": {"Ni 3d": 38, "Ti 3d": 29, "Sc 3d": 14, "the rest": 19}, "states_at_the_fermi_level_per_eV_per_atom_of_its_element": {"Sc 3d": 0.25, "Ti 3d": 0.42, "Ni 3d": 0.25}}, "structure": {"cell": {"a": 11.796}, "sites": [["Sc", "24e", 0.297, 0, 0], ["Ti", "4a", 0, 0, 0], ["Ti", "24d", 0, 0.25, 0.25], ["Ni", "32f", 0.1198, 0.1198, 0.1198], ["Ni", "32f", 0.3259, 0.3259, 0.3259]], "relaxed_in": "r²SCAN", "starting_structure": "a guess, made by putting other elements into another crystal's structure, and relaxing or resizing it with learned potentials"}, "ground_state": {"method": "r²SCAN", "program": "our DFT code", "energy_above_hull_meV_per_atom": 0, "magnetic_order": "none"}, "notes_on_the_results": {"notes": ["Within 1.5 eV of the Fermi level the density of states, per eV and atom and averaged over about 0.1 eV, is highest (2.52) at the lower end of that range. Within 1.5 eV of the Fermi level it is lowest (0.35) at −0.05 eV."]}, "run_times": {"this_property": ["Our DFT code, r²SCAN single point with density of states (29 atoms, 5×5×5 k-mesh, 10×10×10 k-mesh for the density of states): 71 s on 16 vCPUs (Intel Xeon)."]}}